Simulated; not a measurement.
{"material": "Pm-3m Ti₃InN(110) on I-42d ZnGeAs₂(101)", "family": "metals on semiconductors and insulators", "design": {"substrate": "ZnGeAs2", "film": "Ti3InN", "fit": 1}, "method": "One abrupt interface between two stoichiometric slabs in vacuum, at 0 K, with the film strained to the substrate. Indices are on the axes of each space group's standard setting. Each crystal was relaxed beforehand in r²SCAN+rVV10 in VASP. The learned potential PET-MAD ranked its faces and endings, and with D3 chose the arrangement, and but for magnetic metals and some other magnets set the film's thinning and inner displacements and each slab's far face, which DFT holds as they are. r²SCAN+rVV10 in our DFT code (PAW, 480 eV, dipole correction) relaxed up to 6 Å on each side of the interface, and the same atoms of each slab alone, for up to three pairs of endings. The values are those of the pair with the highest work of separation less the cost of its two cuts, which is the potential's less what the bare slabs gain in DFT. Band edges are those of the unstrained bulk crystals in HSE06, plus any spin–orbit shift from r²SCAN in VASP, lined up by the atoms' potentials in each slab's middle, and followed to the interface along any field there.", "check_against_measurements": {"summary": "The barriers were compared with published measurements on 249 pairs, whatever face was measured and with a pair's two barriers related by its measured gap, and were 0.45 eV off for electrons and 0.53 for holes (root mean square), with the largest misses on wide gaps. Their differences between two substrates under one metal beat predicting none, though for electrons only narrowly without the gaps of over 5 eV, but those between two metals on one substrate didn't: they were 0.44 eV off against 0.38, though 70% of those measured at 0.2 eV or more had the right sign. The works were compared with those of 62 pairs, mostly from liquid drops on ceramics or glass and then raised by 28% (the median by which the solid metals' calculated surface energies exceed their liquids' measured surface tensions), and were 0.76 J/m² too high on average, most of all on nitrides, SiC and diamond, and their differences were worse than predicting none (1.04 against 0.54 J/m²). The dipole is unchecked. Where two metals' barriers were calculated to differ by 0.65 eV or more, the measured difference was typically a third of that, so a ranking of metals is the calculation's, and may not hold in real contacts. The 25 electron barriers that were calculated at 0.6 eV or less, with 1.5 eV or more for holes, were 0.5 eV too low on average. About a fifth of the library was added after this comparison: most of its magnets, ordered alloys and semimetals, every crystal of over 24 atoms, and those with Pr, Nd or a noble gas. Eleven electron barriers with those metals, seven of them Cr's, were then 0.77 eV off, or 0.43 without Cr on BN, which was 2.2 eV too low. Three more were stopped unfinished.", "properties": {"electron barrier": {"bar": "missed, with an error in a change of substrate of 0.63 eV, against a bar of 0.40 and 1.31 for predicting no change", "least_change_taken_as_resolved": "0.65 eV"}, "hole barrier": {"bar": "missed, with an error in a change of substrate of 0.80 eV, against a bar of 0.40 and 1.71 for predicting no change", "least_change_taken_as_resolved": "0.8 eV"}}, "failed": {"a barrier's change between two metals on one substrate": "an error of 0.44 eV, against a bar of 0.40 and 0.38 for predicting no change", "work of separation": "an error in a change of 1.04 J/m², against a bar of 0.45 and 0.54 for predicting no change"}}, "known_limit": "Against measurements of liquid metals on crystals with a gap, this method's works of separation did worse than predicting no change. They are those of ideal, clean faces, and can be many times the measured ones, above all on diamond, SiC and nitrides. Our DFT code often warns that a k-mesh, which is shifted off Γ, lacks the crystal's symmetry. For 107 bulk crystals with that warning, the HSE06 gaps were within 0.1 eV of VASP's. Its effect on the slabs is untested.", "warnings": ["Nothing tests how far the two crystals would react in time, or whether this interface could be grown. Other faces, endings or oxygen contents can give very different values."], "caution": "Some of these results are doubtful; see the notes after them.", "substrate": {"formula": "ZnGeAs2", "space_group": "I-42d", "lattice_lengths_A": [5.655, 5.655, 11.166], "face": "(101)", "cells_in_the_ending": 2, "outer_planes_before_relaxing": "Zn, As at 0.6 Å, Zn at 1.3 Å, As₂ at 1.9 Å", "on_the_relaxed_bare_face": "each element's outermost atom lies at a depth of 0.0 Å for As, 0.5 Å for Zn and 2.1 Å for Ge", "hse06_gap_eV": 1.02, "r2scan_rvv10_gap_without_spin_orbit_coupling_eV": 0.65, "spin_orbit_coupling_included": true, "bare_ionisation_energy_eV": 4.98, "bare_electron_affinity_eV": 3.95}, "film": {"formula": "Ti3InN", "space_group": "Pm-3m", "lattice_lengths_A": [4.179, 4.179, 4.179], "face": "(110)", "cells_in_the_ending": 1, "outer_planes_before_relaxing": "Ti₂, TiInN at 1.5 Å, Ti₂ at 3.0 Å", "on_the_relaxed_bare_face": "each element's outermost atom lies at a depth of 0.0 Å for Ti, 1.3 Å for In and 1.5 Å for N", "note": "The lattice lengths are the unstrained crystal's, and the bare levels the strained film's.", "bare_work_function_eV": 3.51}, "fit": "3 cells of Ti₃InN(110) on 2 of ZnGeAs₂(101), with [1-10] along [010], in 70.8 Å² and 140 atoms; the film is strained by −0.1% and −4.3% in the plane and +2.5% along its normal", "values": {"electron_barrier_eV": 0.75, "hole_barrier_eV": 0.27, "work_of_separation_J_per_m2": 3.23, "shortest_distance_across_A": 2.58, "interface_dipole_eV": -1.2}, "standard_errors": {}, "definitions": {"electron_barrier_eV": "The substrate's conduction edge less the Fermi level.", "hole_barrier_eV": "The Fermi level less the substrate's valence edge.", "work_of_separation_J_per_m2": "The energy to part the interface into two relaxed slabs, with the film still strained.", "shortest_distance_across_A": "The shortest distance between an atom of the substrate and one of the film.", "interface_dipole_eV": "How far joining raises the film's levels against the substrate's, from where a common vacuum level puts them."}, "search": ["the learned potential PET-MAD, with D3's dispersion, relaxed 32 placings of 3 pairs of endings, and has a work of separation of 3.45 J/m² for this one", "ZnGeAs₂(101) is made neutral by a partly filled outer plane, and ends, before relaxing and in 2 cells of its face, in Zn, As at 0.6 Å, Zn at 1.3 Å, As₂ at 1.9 Å", "Ti₃InN ends, before relaxing and in one cell of its face, in Ti₂, TiInN at 1.5 Å, Ti₂ at 3.0 Å"], "other_endings": ["in the same DFT with Ti₃InN ending in Ti, TiInN at 1.5 Å, Ti₂ at 3.0 Å (the cut goes through a plane of Ti₂, and leaves it partly filled, with Ti), which ranks 0.87 J/m² behind: electron barrier 0.65 eV, hole barrier 0.37 eV, dipole −1.51 eV and work of separation 2.38 J/m², with a bare work function of 3.10 eV for Ti₃InN and Ti–As nearest across (its joined cell's furthest atom, of As, moved 2.50 Å; less sure, for a rearranged joined cell and the start of a reaction or of mixing)"], "bonding": "shortest distance across 2.58 Å (Ti–As, the film's atom first); contacts within 1.17 times their covalent radii and 0.7 Å of both atoms' shortest: Ti–As 22.6 per nm² at 2.58–3.23 Å, Ti–Zn 12.7 per nm² at 2.58–2.93 Å, Ti–Ge 7.1 per nm² at 2.63–2.97 Å, In–Zn 1.4 per nm² at 2.67 Å, In–As 1.4 per nm² at 2.89 Å, In–Ge 1.4 per nm² at 2.98 Å", "structure": {"cell_A": [[5.655, 0.0, 0.0], [0.0, 12.516, 0.0], [0.0, 0.0, 50.4]], "symbols": "Zn As Zn As As Ge Ge As As Ge Ge As As Zn Zn As As Zn Zn As As Ge Ge As As Ge Ge As As Zn Zn As As Zn Zn As As Ge Ge As As Ge Ge As As Zn Zn As As Zn Zn As As Ge Ge As As Ge Ge As As Zn Zn As As Zn Zn As As Ge Ge As As Ge Ge As As Zn As Zn Ti In N Ti Ti Ti In N Ti Ti Ti In N Ti Ti Ti In N Ti Ti Ti In N Ti Ti Ti In N Ti Ti Ti In N Ti Ti Ti In N Ti Ti Ti In N Ti Ti Ti In N Ti Ti Ti In N Ti Ti Ti In N Ti Ti", "substrate_atoms": 80, "positions_from_the_learned_potential_A": [[0.07, 0.33, 7.55], [1.78, 1.78, 7.03], [0.45, 3.4, 8.26], [4.09, 11.47, 8.48], [1.59, 5.56, 8.4], [2.82, 0.98, 9.09], [0.31, 7.19, 9.59], [1.46, 9.24, 9.5], [4.26, 2.87, 9.76], [5.64, 11.01, 10.35], [2.86, 4.76, 10.34], [1.41, 0.39, 11.02], [4.17, 6.7, 11.07], [0.03, 2.29, 11.64], [2.75, 8.64, 11.57], [4.24, 10.44, 12.27], [1.43, 4.19, 12.25], [2.83, 12.32, 12.89], [0.0, 6.06, 12.89], [4.24, 1.69, 13.53], [1.41, 7.95, 13.53], [2.83, 3.57, 14.15], [0.0, 9.83, 14.15], [1.41, 11.72, 14.78], [4.24, 5.46, 14.78], [0.0, 1.08, 15.41], [2.83, 7.34, 15.41], [1.41, 2.97, 16.04], [4.24, 9.22, 16.04], [0.0, 4.85, 16.68], [2.83, 11.11, 16.68], [4.24, 0.48, 17.31], [1.42, 6.74, 17.31], [2.83, 2.36, 17.94], [0.0, 8.62, 17.94], [4.24, 4.25, 18.57], [1.41, 10.5, 18.57], [2.83, 6.13, 19.2], [0.0, 12.39, 19.2], [1.41, 1.75, 19.83], [4.24, 8.01, 19.83], [0.0, 3.64, 20.46], [2.83, 9.9, 20.46], [1.41, 5.52, 21.09], [4.24, 11.78, 21.09], [0.0, 7.41, 21.72], [2.83, 1.15, 21.72], [4.24, 3.03, 22.35], [1.42, 9.29, 22.35], [2.83, 4.92, 22.98], [0.0, 11.17, 22.98], [4.24, 6.8, 23.62], [1.41, 0.54, 23.62], [2.83, 8.68, 24.24], [0.0, 2.43, 24.24], [1.41, 4.31, 24.87], [4.24, 10.57, 24.87], [0.0, 6.19, 25.5], [2.83, 12.45, 25.5], [1.41, 8.08, 26.13], [4.24, 1.82, 26.13], [0.02, 9.99, 26.74], [2.79, 3.67, 26.77], [4.24, 5.51, 27.36], [1.39, 11.9, 27.4], [2.9, 7.4, 27.93], [0.07, 1.32, 28.1], [4.12, 9.38, 28.5], [1.58, 3.09, 28.81], [2.89, 11.36, 29.26], [5.6, 4.77, 29.24], [1.3, 6.75, 29.64], [4.22, 0.77, 29.98], [0.05, 8.85, 30.24], [1.91, 3.29, 31.35], [1.8, 11.54, 31.52], [4.68, 3.41, 31.51], [2.02, 7.6, 31.76], [4.46, 7.5, 31.83], [4.84, 11.51, 31.54], [1.86, 7.49, 43.37], [4.69, 7.49, 43.2], [1.87, 9.58, 43.15], [0.41, 9.58, 41.83], [3.32, 9.58, 41.83], [4.7, 7.5, 40.28], [1.87, 7.5, 40.27], [4.7, 9.58, 40.29], [3.3, 9.58, 38.77], [0.45, 9.58, 38.78], [1.88, 7.49, 37.29], [4.7, 7.49, 37.29], [1.87, 9.59, 37.3], [0.47, 9.62, 35.81], [3.27, 9.62, 35.81], [4.69, 7.5, 34.41], [1.85, 7.48, 34.37], [4.71, 9.62, 34.34], [3.29, 9.71, 32.83], [0.4, 9.57, 32.73], [1.86, 11.67, 43.37], [4.69, 11.66, 43.2], [1.87, 1.24, 43.15], [0.41, 1.24, 41.83], [3.32, 1.23, 41.83], [4.7, 11.67, 40.28], [1.87, 11.67, 40.27], [4.7, 1.24, 40.29], [3.3, 1.24, 38.77], [0.45, 1.24, 38.78], [1.87, 11.69, 37.3], [4.7, 11.69, 37.28], [1.87, 1.25, 37.25], [0.44, 1.25, 35.71], [3.3, 1.25, 35.72], [4.7, 11.72, 34.3], [1.86, 11.71, 34.36], [4.69, 1.24, 34.12], [3.3, 1.18, 32.45], [0.36, 1.25, 32.47], [1.86, 3.32, 43.37], [4.69, 3.32, 43.2], [1.87, 5.41, 43.15], [0.41, 5.41, 41.83], [3.32, 5.41, 41.83], [4.7, 3.32, 40.28], [1.87, 3.33, 40.27], [4.7, 5.41, 40.29], [3.3, 5.41, 38.77], [0.45, 5.41, 38.78], [1.88, 3.31, 37.27], [4.7, 3.31, 37.26], [1.87, 5.4, 37.27], [0.47, 5.37, 35.76], [3.3, 5.37, 35.77], [4.69, 3.31, 34.2], [1.86, 3.31, 34.27], [4.73, 5.4, 34.24], [3.31, 5.3, 32.7], [0.36, 5.43, 32.54]], "relaxed_positions_A": [[0.07, 0.33, 7.55], [1.78, 1.78, 7.03], [0.45, 3.4, 8.26], [4.09, 11.47, 8.48], [1.59, 5.56, 8.4], [2.82, 0.98, 9.09], [0.31, 7.19, 9.59], [1.46, 9.24, 9.5], [4.26, 2.87, 9.76], [5.64, 11.01, 10.35], [2.86, 4.76, 10.34], [1.41, 0.39, 11.02], [4.17, 6.7, 11.07], [0.03, 2.29, 11.64], [2.75, 8.64, 11.57], [4.24, 10.44, 12.27], [1.43, 4.19, 12.25], [2.83, 12.32, 12.89], [0.0, 6.06, 12.89], [4.24, 1.69, 13.53], [1.41, 7.95, 13.53], [2.83, 3.57, 14.15], [0.0, 9.83, 14.15], [1.41, 11.72, 14.78], [4.24, 5.46, 14.78], [0.0, 1.08, 15.41], [2.83, 7.34, 15.41], [1.41, 2.97, 16.04], [4.24, 9.22, 16.04], [0.0, 4.85, 16.68], [2.83, 11.11, 16.68], [4.24, 0.48, 17.31], [1.42, 6.74, 17.31], [2.83, 2.36, 17.94], [0.0, 8.62, 17.94], [4.24, 4.25, 18.57], [1.41, 10.5, 18.57], [2.83, 6.13, 19.2], [0.0, 12.39, 19.2], [1.41, 1.75, 19.83], [4.24, 8.01, 19.83], [0.0, 3.64, 20.46], [2.83, 9.9, 20.46], [1.41, 5.52, 21.09], [4.24, 11.78, 21.09], [0.0, 7.41, 21.72], [2.83, 1.15, 21.72], [4.24, 3.03, 22.35], [1.42, 9.29, 22.35], [2.83, 4.92, 22.98], [0.0, 11.17, 22.98], [4.24, 6.8, 23.62], [1.41, 0.54, 23.62], [2.83, 8.68, 24.24], [0.0, 2.43, 24.24], [1.41, 4.31, 24.87], [4.24, 10.57, 24.87], [0.0, 6.19, 25.5], [2.83, 12.45, 25.5], [1.41, 8.08, 26.13], [4.24, 1.82, 26.13], [-0.0, 9.98, 26.75], [2.79, 3.67, 26.75], [4.22, 5.53, 27.32], [1.38, 11.89, 27.38], [2.88, 7.4, 27.94], [0.08, 1.32, 28.11], [4.09, 9.4, 28.55], [1.58, 3.12, 28.79], [2.88, 11.4, 29.23], [5.54, 4.77, 29.2], [1.2, 6.79, 29.61], [4.25, 0.77, 29.99], [0.03, 8.9, 30.27], [1.91, 3.24, 31.31], [1.88, 11.51, 31.51], [4.87, 3.37, 31.64], [2.07, 7.59, 31.69], [4.49, 7.48, 31.93], [4.92, 11.5, 31.55], [1.85, 7.49, 43.44], [4.68, 7.49, 43.28], [1.86, 9.58, 43.23], [0.4, 9.58, 41.91], [3.31, 9.58, 41.91], [4.69, 7.5, 40.35], [1.86, 7.5, 40.35], [4.69, 9.58, 40.36], [3.29, 9.58, 38.84], [0.44, 9.58, 38.85], [1.86, 7.49, 37.33], [4.69, 7.48, 37.36], [1.87, 9.59, 37.36], [0.46, 9.6, 35.87], [3.29, 9.61, 35.87], [4.73, 7.49, 34.49], [1.9, 7.47, 34.36], [4.73, 9.65, 34.37], [3.36, 9.71, 32.86], [0.45, 9.57, 32.78], [1.85, 11.67, 43.44], [4.68, 11.66, 43.28], [1.86, 1.24, 43.23], [0.4, 1.23, 41.91], [3.31, 1.23, 41.91], [4.69, 11.67, 40.35], [1.86, 11.67, 40.35], [4.69, 1.24, 40.36], [3.29, 1.24, 38.84], [0.44, 1.24, 38.85], [1.87, 11.69, 37.38], [4.69, 11.69, 37.34], [1.87, 1.24, 37.32], [0.44, 1.27, 35.8], [3.31, 1.26, 35.79], [4.72, 11.74, 34.35], [1.88, 11.72, 34.4], [4.7, 1.23, 34.18], [3.37, 1.18, 32.47], [0.44, 1.2, 32.6], [1.85, 3.32, 43.44], [4.68, 3.32, 43.28], [1.86, 5.41, 43.23], [0.4, 5.41, 41.91], [3.31, 5.41, 41.91], [4.69, 3.32, 40.35], [1.86, 3.33, 40.35], [4.69, 5.41, 40.36], [3.29, 5.41, 38.84], [0.44, 5.41, 38.85], [1.87, 3.31, 37.35], [4.7, 3.31, 37.34], [1.87, 5.39, 37.34], [0.47, 5.36, 35.82], [3.3, 5.35, 35.83], [4.72, 3.25, 34.29], [1.88, 3.28, 34.28], [4.73, 5.34, 34.29], [3.4, 5.21, 32.76], [0.44, 5.44, 32.66]], "largest_force_eV_per_A": 0.067}, "notes_on_the_results": {"warnings": ["ZnGeAs₂'s bare levels, and so the dipole, are those of its partly filled plane, and may be far from a real surface's. So may the line-up, where the crystals hardly bond.", "The joined cell has rearranged, moving an atom of Zn in ZnGeAs₂ by 3.0 Å, and another search could end elsewhere."]}, "run_times": ["structure search with the learned potential PET-MAD and D3 (140 atoms): 439 s on 16 vCPUs (AMD EPYC).", "r²SCAN+rVV10 potentials and edges of a bulk crystal in our DFT code (8 atoms): 7 s on 16 vCPUs (Intel Xeon).", "HSE06 band edges of a bulk crystal in our DFT code (8 atoms): 28 s on 16 vCPUs (Intel Xeon).", "r²SCAN+rVV10 relaxation of a slab in our DFT code, 5 runs (60 to 140 atoms): 75 to 685 s each on 16 vCPUs (AMD EPYC).", "r²SCAN+rVV10 single point of a slab in our DFT code, 2 runs (140 atoms): 294 to 328 s each on 60 vCPUs (AMD EPYC).", "r²SCAN+rVV10 single point of a slab in our DFT code, 3 runs (60 to 80 atoms): 36 to 143 s each on 16 vCPUs (AMD EPYC)."]}